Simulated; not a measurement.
{"formula": "CuMn4InSe8", "space_group": "F-43m", "property": "Bader charges", "method": {"name": "r²SCAN, with Bader's analysis of the density", "program": "our DFT code", "known_error": "In our tests on over 100 crystals, our DFT code's and VASP's mean charges of an element differed by 0.01 e in the median, and by about 0.3 e at most, in perchlorates, where our DFT code's match a calculation with all the electrons."}, "notes": ["A Bader charge is not an oxidation state: in a salt it's usually smaller, and in an alloy it also counts how the atoms share the space.", "Our own script averages the atoms' charges, and gives any maximum of the density on a bond between two like atoms of a non-metal or metalloid to those atoms.", "Electrons between the atoms, as in an electride, count as an atom's unless the density has a maximum there.", "The remaining notes are on the crystal's structure and ground state.", "Without a U, r²SCAN can turn an insulating sulfide or selenide with moments into a metal, as r²SCAN did GaV₄S₈ in our tests, though most such metals had no gap in HSE06 either.", "r²SCAN can give a metal moments that are too large, or that the real one lacks, and can choose the wrong order."], "caution": "The crystal's structure or ground state is in some doubt; see the notes after the results.", "values": {"mean_charges_e": {"Cu": 0.5, "Mn": 1.2, "In": 1.14, "Se": -0.81}, "mean_basin_volumes_Å3": {"Cu": 15.8, "In": 20.8, "Mn": 11.4, "Se": 28.6}}, "structure": {"cell": {"a": 10.756}, "sites": [["Cu", "4a", 0, 0, 0], ["In", "4c", 0.25, 0.25, 0.25], ["Mn", "16e", 0.6301, 0.6301, 0.6301], ["Se", "16e", 0.3881, 0.3881, 0.3881], ["Se", "16e", 0.8698, 0.8698, 0.8698]], "relaxed_in": "r²SCAN", "starting_structure": "a guess, made by putting other elements into a known structure and scaling its cell"}, "ground_state": {"method": "r²SCAN", "program": "our DFT code", "energy_above_hull_meV_per_atom": 21, "magnetic_order": "ferromagnetic"}, "notes_on_the_results": {"notes": ["The remaining notes are on the crystal's structure and ground state.", "The Mn ions lie on a symmetry axis and, by a rough count from the net moment, may have their d level partly filled, and no run started from a Jahn–Teller distortion that alternates from ion to ion. So r²SCAN could have missed a gap that needs such a distortion, or an order of the orbitals or charges."]}, "run_times": {"this_property": ["Our DFT code, r²SCAN single point with Bader charges (14 atoms, 7×7×7 k-mesh, spin-polarised): 67 s on 16 vCPUs (Intel Xeon)."]}}